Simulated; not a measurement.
{"formula": "Co2Ta9Se6", "space_group": "P-62m", "property": "altermagnetism and spin splitting", "method": {"name": "r²SCAN", "program": "dft", "known_error": "Its classing of a given order agreed with a second analysis for all 137 antiferromagnets in our tests, so it is as sure as the calculated order and structure."}, "notes": ["The values leave out spin–orbit coupling.", "The remaining notes are on the crystal's structure and ground state.", "r²SCAN can give a metal moments that are too large, or that the real one lacks, and can choose the wrong order."], "structure": {"cell": {"a": 10.431, "c": 3.433}, "sites": [["Co", "2c", "1/3", "2/3", 0], ["Ta", "3f", 0.456, 0, 0], ["Ta", "6k", 0.2054, 0.732, 0.5], ["Se", "3f", 0.7105, 0, 0], ["Se", "3g", 0.2643, 0, 0.5]], "relaxed_in": "r²SCAN", "starting_structure": "a guess, made by putting other elements into another crystal's structure, and relaxing or resizing it with learned potentials"}, "values": {"is_altermagnet": false, "largest_spin_moment_within_a_sphere_μB": 0.87}, "ground_state": {"method": "r²SCAN", "program": "dft", "energy_above_hull_meV_per_atom": 16, "magnetic_order": "antiferromagnetic"}, "notes_on_the_results": {"notes": ["In the calculated order, spins are opposed in all of the Co–Co pairs at 3.43 Å. The real crystal's pattern can be another.", "It isn't an altermagnet, since a translation takes one spin's atoms to the other's, which makes the two spins' bands the same at every k-point. None of the orders that were searched is one."]}}